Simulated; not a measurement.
{"formula": "Ba2PAt", "space_group": "R-3m", "property": "Bader charges", "method": {"name": "r²SCAN+rVV10, with Bader's analysis of the density", "program": "our DFT code", "known_error": "In our tests on over 100 crystals, our DFT code's and VASP's mean charges of an element differed by 0.01 e in the median, and by about 0.3 e at most, in perchlorates, where our DFT code's match a calculation with all the electrons."}, "notes": ["A Bader charge is not an oxidation state: in a salt it's usually smaller, and in an alloy it also counts how the atoms share the space.", "Our own script averages the atoms' charges, and gives any maximum of the density on a bond between two like atoms of a non-metal or metalloid to those atoms.", "The values leave out spin–orbit coupling.", "The remaining notes are on the crystal's structure and ground state.", "Nearly all the compounds of At from which the hull is built are copies of like elements' compounds, so a missing competing phase is likelier than usual.", "Spin–orbit coupling, left out unless a result names it, is strong in At. In our r²SCAN tests it raised four astatides' formation energies by 0.2 eV per At atom, lowered KAtF₄'s by as much, and narrowed the astatides' gaps by up to 0.9 eV.", "The gap in r²SCAN+rVV10 is typically 20 to 30% too narrow, by our tests."], "structure": {"cell": {"a": 4.747, "c": 25.259}, "sites": [["Ba", "6c", 0, 0, 0.268], ["P", "3a", 0, 0, 0], ["At", "3b", 0, 0, 0.5]], "relaxed_in": "r²SCAN+rVV10", "starting_structure": "a guess, made by putting other elements into another crystal's structure, with its cell estimated from like compounds, by learned potentials and a fit to DFT's volumes"}, "values": {"mean_charges_e": {"Ba": 1.35, "P": -1.9, "At": -0.79}, "mean_basin_volumes_Å3": {"Ba": 30.4, "P": 44.8, "At": 58.7}}, "ground_state": {"method": "r²SCAN+rVV10", "program": "our DFT code", "energy_above_hull_meV_per_atom": 0, "magnetic_order": "none"}, "run_times": {"this_property": ["Our DFT code, r²SCAN+rVV10 single point with Bader charges (4 atoms, 256 k-points): 23 s on 4 vCPUs (Intel Xeon)."]}}